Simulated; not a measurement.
{"formula": "Sc(NH3)(NH2)F2", "space_group": "P2_1/c", "property": "effective masses", "method": {"name": "r²SCAN+rVV10 without spin–orbit coupling or phonons, as the bare bands' conductivity masses, averaged over each edge's carriers at 300 K", "program": "The DFT code and BoltzTraP2 26.3.1"}, "notes": ["A carrier's mass is the harmonic mean over directions.", "The distance to the next band is the least at one k-point, among the states within 0.1 eV of the edge.", "A density-of-states mass gives the effective density of states at 300 K, and can lie under the conductivity mass where a band isn't parabolic.", "Coordinates of k are in the reciprocal axes of the conventional cell.", "The remaining notes are on the crystal's structure and ground state.", "The gap in r²SCAN+rVV10 is typically 20 to 30% too narrow, by our tests."], "caution": "Some of these results are doubtful; see the notes after them.", "structure": {"cell": {"a": 7.653, "b": 5.346, "c": 11.066, "beta": 128.75}, "sites": [["Sc", "4e", 0.2247, 0.0487, 0.3737], ["N", "4e", 0.0112, 0.1478, 0.8449], ["N", "4e", 0.3385, 0.1881, 0.7701], ["H", "4e", 0.0712, 0.7117, 0.6158], ["H", "4e", 0.1083, 0.0043, 0.9191], ["H", "4e", 0.2245, 0.1467, 0.6554], ["H", "4e", 0.3882, 0.0207, 0.8271], ["H", "4e", 0.4768, 0.2417, 0.2881], ["F", "4e", 0.1804, 0.6519, 1.0006], ["F", "4e", 0.4781, 0.6915, 0.9216]], "relaxed_in": "r²SCAN+rVV10", "starting_structure": "a guess, made by putting other elements into another crystal's structure, and relaxing or resizing it with learned potentials"}, "values": {"electron_mass_mₑ": 11, "electron_masses_by_direction_mₑ": {"at 15° from the normal to the bc plane": 7.0, "along b": 11, "at 15° from c": 18}, "electron_mass_within_layers_mₑ": 8.7, "electron_density_of_states_mass_mₑ": 8.5, "effective_density_of_conduction_states_at_300_K_per_cm3": 6.2e+20, "conduction_bottom_at": "Γ", "distance_to_the_next_conduction_band_eV": 0.0, "hole_mass_mₑ": 7.9, "hole_masses_by_direction_mₑ": {"at 7° from the normal to the bc plane": 3.5, "along b": 13, "at 7° from c": 42}, "hole_mass_within_layers_mₑ": 5.6, "hole_density_of_states_mass_mₑ": 9.4, "effective_density_of_valence_states_at_300_K_per_cm3": 7.2e+20, "valence_top_at": "zone-boundary point k = (0.5, 0, 0)", "distance_to_the_next_valence_band_eV": 0.0}, "ground_state": {"method": "r²SCAN+rVV10", "program": "dft", "energy_above_hull_meV_per_atom": 0, "magnetic_order": "none"}, "notes_on_the_results": {"on_the_method": {"known_error": "We have no test on bands as narrow as its electrons' and holes', whose masses depend strongly on the functional, and whose real carriers often hop as small polarons."}}, "run_times": {"this_property": ["r²SCAN+rVV10 single point with band energies, 6 runs (40 atoms, 24 k-points): from 5 s (bands at 1 k-point) to 44 s (bands at 261 k-points) on 16 vCPUs, summing to 1.9 min.", "BoltzTraP2, band interpolation and Boltzmann transport (40 atoms, 13 bands, 559 irreducible k-points): 6 s on 4 vCPUs (AMD EPYC).", "Together these used 31 vCPU-minutes."]}}